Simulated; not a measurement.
{"step": "SiHI2* → SiI2* + H*", "face": "CsCl-type RuSi(110)", "method": "r²SCAN+rVV10 single points in two plane-wave PAW programs, our DFT code and VASP 6.6.1 (at 600 eV, mostly on its GW or hard potentials, with real-space projectors and from a rough start in RPBE), on a saddle and the minima on its two sides, as rev-vdW-DF2 made them from a learned potential's path. They share the slab of 64 atoms, the k-mesh and the smearing. Both values are without spin, so that they can be compared. rev-vdW-DF2 found no moment at the saddle, though r²SCAN may have a lower, magnetic state. The minima needn't be the lowest states of the reactants and products, and a star marks what is adsorbed. This tests the programs, and says nothing of the functional's own error.", "bonded": {"before": "Si to 2 Ru; H to 1 Ru", "top": "Si to 2 Ru and 2 Si; H to 1 Ru", "after": "Si to 2 Ru and 2 Si; H to 1 Ru"}, "top_above_the_minimum_before_it_eV": {"our DFT code": 0.522, "VASP": 0.524, "difference": "0.002 eV, 0.4% of their mean size"}, "top_above_the_minimum_after_it_eV": {"our DFT code": 0.229, "VASP": 0.232, "difference": "0.003 eV, 1.3% of their mean size"}, "run_times": ["r²SCAN+rVV10 single point on a slab in our DFT code, with a search for lower electronic states, 3 runs (68 atoms): 62 to 312 s each on 16 vCPUs (AMD EPYC, Intel Xeon)."]}